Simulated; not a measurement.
{"reaction": "Ir(acac)3 + CH3OH → Ir(CH3O)(acac)2 + Hacac", "what": "Protolysis in the gas: the CH3O of CH3OH takes the place of acac on Ir, and that leaves with its H.", "abbreviations": {"Hacac": "acetylacetone (enol), C5H8O2", "acac": "acetylacetonate, C5H7O2"}, "about": "One reaction of two uncharged molecules in the gas. The first is a precursor for atomic layer or chemical vapour deposition, a fragment of one or the product of its earlier exchanges, and the other a co-reactant, etchant, by-product or radical that it may meet. Such reactions run where doses overlap, and are only analogues of those on a surface. The reaction was listed by rule, so the same pair may react faster in another way, and its molecules may never have been made. Each is taken as a monomer, though some, such as BH3 and many of Al's, dimerise. Formulas show which atoms are joined, and no multiple bonds.", "method": {"program": "PySCF 2.15.1, in Gaussian basis sets with density fitting. Elements beyond Kr have scalar-relativistic core potentials, and lighter ones no relativity.", "search": "The learned potential OrbMol-v2 searched each molecule's shapes, conformers and spins. It sought the path from random guesses with the bonds half made, and by drawing the free molecules together, and followed each saddle down on both sides. Isomers of one complex are taken to interconvert freely.", "structures": "The lowest few forms of each molecule and the lowest path's saddles were relaxed in ωB97X-D3(BJ), in def2-TZVP with def2-SVP on C and H. So were that path's intermediates, and the reactants' complex and the deepest one where the potential binds them by over 34 kJ/mol, in one whole spin. That functional also gave the harmonic vibrations (by finite differences), the dipoles, the Mayer bond orders and the Hirshfeld charges, whose free atoms are spherical, spin-restricted Hartree–Fock ones.", "energies": "Single points on those structures in def2-TZVPD, with no counterpoise correction. ωB97M-V is the main method, and each molecule has the spin that is lowest in it. Open shells are unrestricted, and so is a singlet saddle, pair's complex or molecule with a partly filled d shell, where ωB97X-D3(BJ) finds that lower. Those states were tested for stability only in that functional, from which the others start. The d⁰ molecules of Cr, Ru and Os were tested too, unless a doubt says otherwise, but are taken as open shells only where all four functionals prefer that by 8 kJ/mol or more, since exact exchange favours it. Other singlet molecules are restricted and untested. r²SCAN has no exact exchange, and usually puts barriers too low. Spin–orbit coupling is left out, but for the levels of free O, OH and halogen atoms, which are from separate first-order PBE0 runs in our DFT code.", "thermal_terms": "Ideal gases at 1 bar, of rigid rotors with unscaled harmonic vibrations, each in one conformer. The entropy of modes under about 100 cm⁻¹ is damped by Grimme's formula. All the methods share these terms.", "rates": "Transition-state theory from the free reactants over each saddle, with Eckart's tunnelling. That is in series with their meeting, as hard spheres 5 Å across, and with the products' parting, by detailed balance with such a meeting (or for a single product, with its falling apart at kT/h). They're forward rates, in the limit of high pressure, with any complex in a steady state. An error of 10 kJ/mol changes one eightfold at 300 °C. The shared entropies' error can be tenfold too, and isn't in the spread."}, "known_errors": ["Against measurements on small molecules, ωB97M-V missed three of our five marks. Its reaction enthalpies are off by 7 kJ/mol on average (8%) in 27 cases with no transition metal, which passed, and by 20 (24%) in 14 with one, which missed. Its 16 rates of abstraction are off threefold on average, which passed. Its 12 other rates are off twentyfold, and their changes between like cases by 106%, which missed. The worst are its only two of transition metals: Ti(NMe2)4 with NH3 is ten million times too slow, for no known reason, and Fe(CO)4 with H2, which changes spin, 20,000 times too fast. Its 20 activation energies are off by 7 kJ/mol (42%), which missed. In that order CCSD(T), which lacks that Ti case, is off by 6%, 16%, elevenfold, eightfold and 21%. Four more cases have no calculated rate. Nearly all the rates are of silanes and germanes, and none is of Mo, W, Ru, Rh or Ir, nor of an exchange between centres, a silylation, an addition to an oxo or a transfer of O.", "In 47 random cases with a rate, most of them small, a separate search from other random starts gave one over ten times higher in 1 (2%), by 300,000 times, and over ten times lower in 2.", "DFT refines only the potential's lowest saddle for a stage, unless that fails. "], "molecules": {"Ir(acac)3": {"spin": "singlet", "reacting_bonds": ["Ir–O 2.01 Å, order 0.56; summed over that group's 2 donor atoms, 1.12"], "charges_e": ["Ir +0.36"], "dipole_D": 0.0, "symmetry_number": 6}, "CH3OH": {"spin": "singlet", "reacting_bonds": ["H–O 0.96 Å, order 0.98"], "dipole_D": 1.78, "symmetry_number": 1}, "Ir(CH3O)(acac)2": {"spin": "singlet", "reacting_bonds": ["Ir–O 1.88 Å, order 1.07"], "charges_e": ["Ir +0.35"], "dipole_D": 3.73, "symmetry_number": 1}, "Hacac": {"spin": "singlet", "reacting_bonds": ["H–O 1.01 Å, order 0.86"], "dipole_D": 3.23, "symmetry_number": 1}}, "reaction_enthalpy_at_298_K_kJ_mol": {"ωB97M-V": 173.0, "PW6B95-D3(BJ)": 165.5, "PBE0-D3(BJ)": 166.6, "r²SCAN-D4": 160.4, "range": "12.6 kJ/mol, 8% of their mean size", "signs": "agree"}, "of_which_zero_point_kJ_mol": -0.5, "reaction_entropy_at_298_K_J_mol_K": 48.5, "ωB97M-V_reaction_free_energy_at_1_bar_kJ_mol": {"100 °C": 154.5, "200 °C": 149.0, "300 °C": 143.5, "400 °C": 137.9}, "paths": [{"whole_spin": "singlet", "tries": 116, "path": "The lowest found. A lower one may exist.", "stages": [{"saddle_between": "the reactants' complex and the products' complex, by descents on the potential, whose saddle is like this one", "imaginary_mode_cm-1": "138i", "enthalpy_over_the_free_reactants_at_298_K_kJ_mol": {"ωB97M-V": 83.5, "PW6B95-D3(BJ)": 87.4, "PBE0-D3(BJ)": 89.2, "r²SCAN-D4": 83.8, "range": "5.7 kJ/mol, 7% of their mean size", "signs": "agree"}, "of_which_zero_point_kJ_mol": 0.9, "entropy_at_298_K_J_mol_K": -152.1, "parting": ["Ir–O 2.08 Å, order 0.39", "H–O 2.10 Å, order 0.00"], "forming": ["Ir–O 1.99 Å, order 0.69", "H–O 0.98 Å, order 0.90"], "charge_on_the_first_reactants_atoms_e": 0.17, "structure_Å": "Ir 0.00 0.00 0.00; C 3.94 1.34 1.15; H 4.68 1.98 0.66; H 3.68 1.77 2.13; H 4.39 0.35 1.34; C 2.68 1.16 0.34; O 1.80 0.43 0.88; C 2.58 1.80 -0.91; H 3.43 2.40 -1.23; C 1.48 1.76 -1.79; C 1.55 2.54 -3.08; H 1.37 1.86 -3.93; H 0.74 3.28 -3.09; H 2.51 3.05 -3.22; O 0.39 1.13 -1.63; C -1.43 -1.93 3.53; H -2.00 -1.56 4.40; H -2.01 -2.72 3.03; H -0.49 -2.38 3.88; C -1.13 -0.84 2.54; O -0.43 -1.22 1.54; C -1.60 0.46 2.76; H -2.17 0.62 3.67; C -1.43 1.58 1.92; C -2.03 2.91 2.33; H -2.50 2.87 3.32; H -1.24 3.67 2.33; H -2.77 3.20 1.58; O -0.81 1.62 0.82; C -2.46 -4.50 -1.83; H -2.33 -4.79 -2.88; H -3.46 -4.06 -1.68; H -2.39 -5.39 -1.19; C -1.43 -3.50 -1.39; O -1.52 -3.24 -0.10; C -0.50 -3.01 -2.28; H -0.56 -3.42 -3.28; C 0.70 -2.26 -2.00; C 1.81 -2.40 -3.02; H 2.66 -1.76 -2.74; H 2.14 -3.45 -3.09; H 1.43 -2.10 -4.01; O 0.95 -1.56 -1.00; C -2.28 0.05 -1.82; H -2.32 1.16 -1.74; H -1.66 -0.17 -2.72; H -3.30 -0.31 -2.02; O -1.79 -0.56 -0.67; H -1.12 -2.38 0.14"}], "lowest_complexes_found": [{"what": "the reactants' complex", "enthalpy_over_the_free_reactants_at_298_K_kJ_mol": {"ωB97M-V": -36.9, "PW6B95-D3(BJ)": -33.7, "PBE0-D3(BJ)": -35.8, "r²SCAN-D4": -35.8, "range": "3.2 kJ/mol, 9% of their mean size", "signs": "agree"}, "entropy_at_298_K_J_mol_K": -140.5, "parting": ["Ir–O 2.02 Å, order 0.55; summed over that group's 2 donor atoms, 1.07", "H–O 0.97 Å, order 0.95"], "forming": ["Ir–O 4.11 Å, order 0.00", "H–O 1.93 Å, order 0.03"], "charge_on_the_first_reactants_atoms_e": 0.08}]}], "rates": {"°C": [100, 200, 300, 400], "log10_rate_constant_cm3_per_molecule_and_s": {"ωB97M-V": [-31.2, -26.0, -22.6, -20.7], "PW6B95-D3(BJ)": [-30.2, -25.2, -22.3, -20.8], "PBE0-D3(BJ)": [-30.3, -25.3, -22.4, -21.0], "r²SCAN-D4": [-29.5, -24.6, -21.9, -20.5], "range": [1.7, 1.4, 0.7, 0.5]}, "ωB97M-V_log10_chance_per_collision": [-21.8, -16.7, -13.3, -11.4], "ωB97M-V_limited_at_300_°C_by": "the products' parting, so this is only a ceiling, and the need to line up can make the real rate far lower", "ωB97M-V_tunnelling_factor_at_the_highest_saddle": [1.0, 1.0, 1.0, 1.0]}, "run_times": ["search over shapes, conformers and spins, with the learned potential OrbMol-v2, 2 runs (34 to 43 atoms): 309 to 371 s each on 16 vCPUs (AMD EPYC).", "ωB97X-D3(BJ) relaxations and vibrations, and single points in four functionals, in PySCF, 2 runs (34 to 43 atoms): 6,365 to 17,334 s each on 32 vCPUs (AMD EPYC).", "search over shapes, conformers and spins, with the learned potential OrbMol-v2, 2 runs (6 to 15 atoms): 12 to 67 s each on 4 vCPUs (AMD EPYC).", "ωB97X-D3(BJ) relaxations and vibrations, and single points in four functionals, in PySCF (6 atoms): 31 s on 4 vCPUs (AMD EPYC).", "ωB97X-D3(BJ) relaxations and vibrations, and single points in four functionals, in PySCF (15 atoms): 399 s on 8 vCPUs (AMD EPYC).", "search for a reaction's path, with the learned potential OrbMol-v2 (49 atoms): 10,042 s on 16 vCPUs (AMD EPYC).", "ωB97X-D3(BJ) saddle search and vibrations, and single points in four functionals, in PySCF (49 atoms): 31,332 s on 32 vCPUs (Intel Xeon).", "ωB97X-D3(BJ) relaxation of a complex, its vibrations, and single points in four functionals, in PySCF (49 atoms): 28,251 s on 32 vCPUs (AMD EPYC)."]}